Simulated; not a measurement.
{"property": "migration barrier, by several methods", "host": "InP", "host_structure": "zinc-blende", "defect": "interstitial Cr", "charge": 1, "unpaired_electrons": 5, "definition": "The highest point of the lowest path that was found on which the guest can travel without end in at least one direction, counted from the defect's lowest form (a form is a relaxed local minimum), at a fixed charge and spin. As for diffusion in equilibrium, the path needn't pass through that form, though a guest that starts there has to get out of it first. The guest may take a host atom's site while that atom stays beside it (within 3.3 Å for the lowest form, unless the path has a lower one, and about 4.7 Å on the way, or 0.3 Å more in the larger cell). It leaves out the energy to form the defect, and any trapping at others. That path is r²SCAN's, for travel in all three dimensions. A rough first look in r²SCAN tried the charges +3, +2, +1 and 0, and set aside 0, for which it had no lowest form that held its carriers. This one was taken as the lowest of the rest over part of the gap. It needn't be the stable one at a given Fermi level.", "in_every_method": "The structures are r²SCAN's, in fixed supercells on the host's r²SCAN lattice, and the other methods' values are at those. A method shares the doubts of those that it builds on. There is no zero-point, thermal or spin–orbit term, and the two functionals have no added dispersion term. The number of unpaired electrons is held. A charged cell has a uniform background, and no correction, which would nearly cancel in a barrier.", "check_against_measurements": "The measured barriers were of guests and vacancies, mostly in silicon, all under 2.1 eV, and none of a halogen. RPA+ and CCSD(T) came no nearer than r²SCAN. The search can miss a lower form or path, which no later method would mend, and a measured barrier can include trapping or be along a harder direction.", "methods": [{"method": "r²SCAN", "program": "dft", "how": "Plane-wave PAW DFT, on the host's r²SCAN lattice, with the supercell fixed and all atoms free. Forms were relaxed from many starts and joined by climbing-image elastic bands, in r²SCAN at 420 eV, in 64 sites with 2×2×2 k-points. The search then went on from its low forms and hops in 216 sites with one mean-value k-point. In all it took 38 relaxations and 7 bands in r²SCAN. r²SCAN's barrier is from single points on the deciding structures, at 520 eV with 2×2×2 k-points. Those runs were made earlier, and aren't among the times below.", "known_error": "It missed 20 measured barriers in covalent semiconductors by 0.11 eV on average (at worst 0.75 too low).", "barrier_eV": 0.78}, {"method": "HSE06", "program": "dft", "how": "r²SCAN's value, plus the change from r²SCAN to HSE06 in self-consistent single points, in 64 sites at 520 eV with 2×2×2 k-points.", "known_error": "It missed 20 measured barriers in covalent semiconductors by 0.14 eV on average (at worst 0.76 too low).", "barrier_eV": 0.74}, {"method": "RPA+ on r²SCAN's orbitals", "program": "dft", "how": "r²SCAN's value, plus the change from r²SCAN to exact exchange with random-phase correlation and a local short-range correction, evaluated once on r²SCAN's orbitals. That is for the whole cell of 64 sites at 500 eV, without the cores' correlation, at the one k-point (½, ½, 0).", "known_error": "It missed 19 measured barriers in covalent semiconductors by 0.11 eV on average (at worst 0.78 too low). Another k-point moved its change by up to 0.24 eV in a test with a small gap, and by 0.03 or less in four others.", "barrier_eV": 0.73, "each_run_with_its_scf": ["28.6 minutes on 32 vCPUs, with 26 GiB", "28.4 minutes on 32 vCPUs, with 26 GiB"]}, {"method": "RPA+ on HSE06's orbitals", "program": "dft", "how": "HSE06's value, plus the change from HSE06 to exact exchange with random-phase correlation and a local short-range correction, evaluated once on HSE06's orbitals. That is for the whole cell of 64 sites at 500 eV, without the cores' correlation, at the one k-point (½, ½, 0).", "known_error": "It missed 20 measured barriers in covalent semiconductors by 0.11 eV on average (at worst 0.77 too low). Other k-points moved its change by up to 0.05 eV in five hops in Si and Ge.", "barrier_eV": 0.71, "each_run_with_its_scf": ["36.4 minutes on 32 vCPUs, with 39 GiB", "37.3 minutes on 32 vCPUs, with 39 GiB"]}, {"method": "CCSD(T) embedded in RPA+", "program": "dft", "how": "The value in RPA+ on HSE06's orbitals, plus the change when coupled cluster with singles, doubles and perturbative triples replaces it for a region around the defect, in the same cell and at the same k-point. It keeps about 8 to 11 virtual natural orbitals for each occupied one, with an MP2 correction for more. The rest of the crystal stays in RPA+.", "known_error": "It missed 20 measured barriers in covalent semiconductors by 0.11 eV on average (at worst 0.73 too low). A larger region or more virtual orbitals moved it by up to 0.03 eV in five simple closed-shell hops.", "why_null": "It wasn't run, since a region of whole shells, with all the nearest neighbours of the atoms that change, would have over about 33 occupied orbitals, the limit that was set for these machines' memory.", "barrier_eV": null}], "structures": {"about": "r²SCAN's places in the smaller cell, in Å, of the atoms near the change, at the minimum and then at the saddle, where like atoms are paired by nearness. The saddle needn't lie beside the minimum, so the arrows needn't show a single hop, and an atom's periodic image may be nearer to the guest than the place that is shown.", "unit_cell_ang": [[5.907, 0.0, 0.0], [0.0, 5.907, 0.0], [0.0, 0.0, 5.907]], "supercell_ang": [[0.0, 0.0, 11.814], [11.814, 0.0, 0.0], [0.0, 11.814, 0.0]], "atoms": ["Cr 0.00 0.00 0.00 → 1.47 1.32 -1.47", "P 1.47 1.47 1.48 → 1.48 1.47 1.43", "P 1.47 -1.48 -1.47 → 1.47 -1.41 -1.47", "P -1.48 1.47 -1.47 → -1.43 1.47 -1.49", "P -1.49 -1.47 1.48 → -1.49 -1.47 1.48", "In 3.04 0.00 0.00 → 3.11 -0.15 0.16", "In -0.01 0.00 -3.04 → -0.17 -0.14 -3.11", "In 2.95 2.96 -2.95 → 3.03 3.07 -3.04", "In -0.01 3.05 0.00 → -0.10 3.07 0.09", "P 4.44 1.49 -1.49 → 4.37 1.47 -1.46", "P 1.48 1.49 -4.44 → 1.46 1.47 -4.38", "In -0.01 -3.04 0.00 → 0.00 -2.93 0.00", "In -0.01 0.00 3.05 → 0.00 0.01 2.94", "In -3.05 0.00 0.00 → -2.95 0.01 0.00", "P 1.48 4.45 -1.49 → 1.47 4.42 -1.47"]}, "run_times": ["r²SCAN single point, in the DFT code, 2 runs (65 atoms): 55 to 59 s each on 16 vCPUs (AMD EPYC).", "HSE06 single point, in the DFT code, 2 runs (65 atoms): 287 to 342 s each on 16 vCPUs (AMD EPYC).", "RPA+ single point on r²SCAN's orbitals, in the DFT code, 2 runs (65 atoms): 1,703 to 1,720 s each on 32 vCPUs (AMD EPYC).", "RPA+ single point on HSE06's orbitals, in the DFT code, 2 runs (65 atoms): 2,187 to 2,238 s each on 32 vCPUs (AMD EPYC)."]}